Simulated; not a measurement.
{"formula": "Ba4ZnIr3O12", "space_group": "R-3m", "property": "magnetocrystalline anisotropy and orbital moments", "method": {"name": "r²SCAN with spin–orbit coupling, by second variation with a local stand-in for r²SCAN's exchange–correlation kernel in the spins' response", "program": "dft", "known_error": "On 20 ferromagnetic metals in our tests, given their measured structures and orders, it had the measured easy direction for 15 and the anisotropy constant within a factor of two for 10, but another order can reverse its sign."}, "notes": ["These values belong to the calculated collinear order, which may well not be the real one, and another order would have others.", "The finest k-mesh has 1,568 points, with 155 empty bands and a smearing of 0.1 eV.", "The remaining notes are on the crystal's structure and ground state.", "Without a U, r²SCAN can turn an insulating oxide or halide with moments into a metal.", "The magnetic orders were compared without spin–orbit coupling, which is strong on Ir, and can change which is lowest.", "r²SCAN can give a metal moments that are too large, or that the real one lacks, and can choose the wrong order."], "caution": "The crystal's structure or ground state is in some doubt; see the notes after the results.", "values": {"anisotropy_constant_MJ_per_m3": null}, "structure": {"cell": {"a": 5.776, "c": 28.892}, "sites": [["Ba", "6c", 0, 0, 0.1235], ["Ba", "6c", 0, 0, 0.291], ["Zn", "3a", 0, 0, 0], ["Ir", "3b", 0, 0, 0.5], ["Ir", "6c", 0, 0, 0.4114], ["O", "18h", 0.1568, 0.8432, 0.456], ["O", "18h", 0.1619, 0.8381, 0.6254]], "relaxed_in": "r²SCAN", "starting_structure": "a guess, made by putting other elements into another crystal's structure, and relaxing or resizing it with learned potentials"}, "ground_state": {"method": "r²SCAN", "program": "dft", "energy_above_hull_meV_per_atom": 2, "magnetic_order": "antiferromagnetic"}, "notes_on_the_results": {"notes": ["None of the figures below is given as a value, since it is an oxide or a halide that comes out as a metal, which is often false and then spoils the anisotropy.", "Spin–orbit coupling is added to the collinear state by second variation. In r²SCAN the spin moments within atomic spheres are Ir2 ±0.66, O1 ±0.07, O2 ±0.15 μB.", "The easy axis comes out as c. Spins at right angles to it, along a, cost 2.12 meV per magnetic atom more, so K = 2.44 MJ/m³, to within about 2.45 from the k-points and their smearing.", "Orbital moments within atomic spheres, in second variation, with the spins along c and then along a, and positive where parallel to the atom's spin: Ir2 0.171 and 0.027; O1 0.015 and 0.007; O2 0.017 and 0.012 μB.", "In the calculated order, spins are opposed in all of the Ir2–Ir2 pairs at 5.12 Å and in all at 5.61 Å. An element's sites are numbered as they come in the structure. The real crystal's pattern can be another.", "The remaining notes are on the crystal's structure and ground state.", "The Ir ions lie on a symmetry axis and, by a rough count from the net moment, may have their d level partly filled. Uniform strains that split it led to no clearly lower state, but no run started from a Jahn–Teller distortion that alternates from ion to ion. So r²SCAN could have missed a gap that needs such a distortion, or an order of the orbitals or charges."]}, "run_times": {"this_property": ["r²SCAN single point with force-theorem magnetic anisotropy, 2 runs (20 atoms, 196 k-points, spin-polarised): 93 s and 6.1 min (1,568-point k-mesh for the non-self-consistent bands) on 16 vCPUs (AMD EPYC).", "pymatgen, Ewald sums of magnetic dipoles: 1 s on 4 vCPUs (AMD EPYC).", "Together these used 2.0 vCPU-hours."]}}